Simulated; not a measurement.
{"formula": "Y2Se2S", "space_group": "Cmcm", "property": "infrared spectrum", "method": {"name": "r²SCAN, from the harmonic vibrations at Γ and the Born charges", "program": "dft", "known_error": "In our tests of r²SCAN on 200 measured infrared and Raman lines of 41 crystals, half of the frequencies were within 1.6% and nine in ten within 7%, soft ones worst, but no intensity was compared with a measurement."}, "notes": ["By symmetry, the optical modes are 4Ag + 3B1g + B2g + 4B3g, seen in Raman spectra alone; 5B1u + 5B2u + 3B3u, seen in infrared spectra alone; and 2Au, seen in neither.", "Only a few kinds of bond are examined in naming a mode's motion, so it may also stretch others.", "The lines are at their harmonic, transverse frequencies. Stability away from Γ wasn't calculated. Intensities are areas, averaged over directions and for a mole of the formula as it's written. A relative one has the largest as 100, and is null where symmetry forbids the line. Brackets give the direction of the field that is absorbed. Only the main shares of the kinetic energy are given."], "structure": {"cell": {"a": 3.969, "b": 13.076, "c": 9.535}, "sites": [["Y", "4a", 0, 0, 0], ["Y", "4c", 0, 0.2622, 0.25], ["Se", "8f", 0, 0.3521, 0.5669], ["S", "4c", 0, 0.9044, 0.25]], "relaxed_in": "r²SCAN", "starting_structure": "a guess, made by putting other elements into another crystal's structure, and relaxing or resizing it with learned potentials"}, "values": {"infrared_active_lines": 13, "strongest_line_cm-1": 160, "its_intensity_km_per_mol": 552, "total_intensity_km_per_mol": 2239, "highest_polar_longitudinal_frequency_cm-1": 337, "lines": [{"frequency_cm-1": 57, "symmetry": "Au", "relative_intensity": null, "raman_active": false, "kinetic_energy": "Y 52%, Se 48%"}, {"frequency_cm-1": 65, "symmetry": "B1u (∥ c)", "relative_intensity": 6, "raman_active": false, "kinetic_energy": "Se 78%, Y 22%"}, {"frequency_cm-1": 78, "symmetry": "B3g", "relative_intensity": null, "raman_active": true, "kinetic_energy": "Se 83%, Y 17%", "motion": "stretches Y–Se"}, {"frequency_cm-1": 86, "symmetry": "B1g", "relative_intensity": null, "raman_active": true, "kinetic_energy": "Y 81%, S 18%"}, {"frequency_cm-1": 95, "symmetry": "B3u (∥ a)", "relative_intensity": 0, "raman_active": false, "kinetic_energy": "Y 86%"}, {"frequency_cm-1": 96, "symmetry": "B1u (∥ c)", "relative_intensity": 0, "raman_active": false, "kinetic_energy": "Y 87%"}, {"frequency_cm-1": 113, "symmetry": "B2u (∥ b)", "relative_intensity": 18, "raman_active": false, "kinetic_energy": "Se 80%, Y 18%"}, {"frequency_cm-1": 117, "symmetry": "Ag", "relative_intensity": null, "raman_active": true, "kinetic_energy": "Y 75%"}, {"frequency_cm-1": 118, "symmetry": "B1u (∥ c)", "relative_intensity": 40, "raman_active": false, "kinetic_energy": "Y 60%, Se 40%", "motion": "stretches Y–Se"}, {"frequency_cm-1": 132, "symmetry": "Ag", "relative_intensity": null, "raman_active": true, "kinetic_energy": "Se 92%"}, {"frequency_cm-1": 136, "symmetry": "B3g", "relative_intensity": null, "raman_active": true, "kinetic_energy": "Y 72%, Se 26%"}, {"frequency_cm-1": 138, "symmetry": "B2u (∥ b)", "relative_intensity": 6, "raman_active": false, "kinetic_energy": "Y 65%, Se 29%"}, {"frequency_cm-1": 148, "symmetry": "B2g", "relative_intensity": null, "raman_active": true, "kinetic_energy": "Se 100%", "motion": "stretches Y–Se"}, {"frequency_cm-1": 149, "symmetry": "B1g", "relative_intensity": null, "raman_active": true, "kinetic_energy": "Se 97%", "motion": "stretches Y–Se"}, {"frequency_cm-1": 151, "symmetry": "Au", "relative_intensity": null, "raman_active": false, "kinetic_energy": "Se 52%, Y 48%", "motion": "stretches Y–Se"}, {"frequency_cm-1": 160, "symmetry": "B3u (∥ a)", "relative_intensity": 100, "raman_active": false, "kinetic_energy": "Se 53%, Y 47%", "motion": "stretches Y–Se"}, {"frequency_cm-1": 176, "symmetry": "B3g", "relative_intensity": null, "raman_active": true, "kinetic_energy": "Se 88%", "motion": "stretches Y–Se"}, {"frequency_cm-1": 180, "symmetry": "Ag", "relative_intensity": null, "raman_active": true, "kinetic_energy": "Se 92%", "motion": "stretches Y–Se"}, {"frequency_cm-1": 187, "symmetry": "B1u (∥ c)", "relative_intensity": 16, "raman_active": false, "kinetic_energy": "Y 66%, Se 33%", "motion": "stretches Y–Se"}, {"frequency_cm-1": 198, "symmetry": "B2u (∥ b)", "relative_intensity": 64, "raman_active": false, "kinetic_energy": "Y 51%, Se 41%", "motion": "stretches Y–Se"}, {"frequency_cm-1": 213, "symmetry": "B2u (∥ b)", "relative_intensity": 13, "raman_active": false, "kinetic_energy": "Y 98%"}, {"frequency_cm-1": 216, "symmetry": "B3u (∥ a)", "relative_intensity": 46, "raman_active": false, "kinetic_energy": "S 81%, Y 18%", "motion": "stretches Y–S"}, {"frequency_cm-1": 221, "symmetry": "B1g", "relative_intensity": null, "raman_active": true, "kinetic_energy": "S 79%, Y 19%", "motion": "stretches Y–S"}, {"frequency_cm-1": 264, "symmetry": "B2u (∥ b)", "relative_intensity": 36, "raman_active": false, "kinetic_energy": "S 74%, Y 19%", "motion": "stretches Y–S"}, {"frequency_cm-1": 271, "symmetry": "Ag", "relative_intensity": null, "raman_active": true, "kinetic_energy": "S 85%", "motion": "stretches Y–S"}, {"frequency_cm-1": 300, "symmetry": "B1u (∥ c)", "relative_intensity": 60, "raman_active": false, "kinetic_energy": "S 82%, Y 17%", "motion": "stretches Y–S"}, {"frequency_cm-1": 321, "symmetry": "B3g", "relative_intensity": null, "raman_active": true, "kinetic_energy": "S 95%", "motion": "stretches Y–S"}]}, "ground_state": {"method": "r²SCAN", "program": "dft", "energy_above_hull_meV_per_atom": 13, "magnetic_order": "none"}, "notes_on_the_results": {"notes": ["The Born charges, as means over directions and each element's atoms, are 3.94 for Y, −2.59 for Se and −2.71 for S. A line's dipole needn't follow from the mean Born charges, since their principal values run from 3.18 to 4.62 for Y and from −3.06 to −1.73 for Se.", "The remaining notes are on the crystal's structure and ground state.", "At its size, the gap in r²SCAN is typically 20 to 40% too narrow, by our tests, and can be under half the real one."]}, "run_times": {"this_property": ["r²SCAN DFPT Γ-point phonons, permittivity and Born charges with their ground state (10 atoms, 96 k-points, further k-points of its own for the field's response): 37 s on 16 vCPUs (AMD EPYC)."]}}